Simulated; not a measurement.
{"formula": "CaAg2P4O12", "space_group": "P4/nbm", "property": "orbital make-up of the electronic states", "method": {"name": "r²SCAN, with Löwdin's projections of the states", "program": "our DFT code", "known_error": "In our tests on 61 crystals, our DFT code and VASP agreed within 0.05 eV on a centre and 1 point on a share nine times in ten, but another choice of orbitals often changes a share by 10 to 60% of itself, and typically moves a centre by 0.1 eV, or by 0.3 for an early metal's d and 0.7 for a metal's p."}, "notes": ["Our DFT code projects the states on free atoms' orbitals, made orthogonal by Löwdin's method, and our own script averages over energy, so counts and shares are approximate.", "A shell's centre is the mean energy of the middle 80% of its filled states, over all its element's atoms, and its marks are the means around their 10% and 90% points. Its count includes its share of the bonds, so a formally empty shell has one too.", "Energies are from the valence-band top, and states are counted down to −12 eV. A shell may have gaps between its marks, so its centre is a mean and needn't be a level. Weight in a distant band can pull a mark far out, and the centre too.", "The shares of the highest filled and the lowest empty state are means over any states that are degenerate with them. Those within 0.3 eV can differ, since a flatter band nearby can outweigh that state.", "The empty d shell of Ca is projected on for the shares, and not for the counts.", "The d shell of Ca is wide enough to take in part of the neighbours' states, so its weight in the filled states can be too high.", "The remaining notes are on the crystal's structure and ground state.", "r²SCAN puts Cu's and Ag's filled d levels too high, so such a compound's gap is typically 0.8 to 1.5 eV too narrow, and can close."], "caution": "Some of these results are doubtful; see the notes after them.", "structure": {"origin_choice": 2, "cell": {"a": 9.749, "c": 5.082}, "sites": [["Ag", "4e", 0, 0, 0], ["Ca", "2a", 0.25, 0.25, 0], ["P", "8l", 0.532, 0.25, 0.5], ["O", "8m", 0.1362, 0.8638, 0.3855], ["O", "16n", 0.0443, 0.1956, 0.2691]], "relaxed_in": "r²SCAN", "starting_structure": "a guess, made by putting other elements into another crystal's structure, and relaxing or resizing it with learned potentials"}, "values": {"filled_shells": {"Ag 4d": {"electrons_per_atom": 9.9, "centre_eV": -1.37, "lower_mark_eV": -3.2, "upper_mark_eV": -0.4}, "P 3p": {"electrons_per_atom": 1.1, "centre_eV": -7.15, "lower_mark_eV": -11.4, "upper_mark_eV": -3.3}, "O 2p": {"electrons_per_atom": 5.0, "centre_eV": -4.55, "lower_mark_eV": -8.2, "upper_mark_eV": -2.2}}, "shares_within_0.3_eV_of_the_valence_band_top_percent": {"Ag 4d": 70, "O 2p": 26, "P 3p": 1, "the rest": 4}, "shares_within_0.3_eV_of_the_conduction_band_bottom_percent": {"O 2p": 3, "Ag 4d": 1, "the rest": 95}, "shares_of_the_highest_filled_state_percent": {"Ag 4d": 67, "O 2p": 30, "P 3p": 1, "the rest": 2}, "shares_of_the_lowest_empty_state_percent": {"O 2p": 1, "Ag 4d": 1, "the rest": 97}}, "ground_state": {"method": "r²SCAN", "program": "our DFT code", "energy_above_hull_meV_per_atom": 7, "magnetic_order": "none"}, "notes_on_the_results": {"notes": ["What a shell has below the lowest energy that is counted, as in the 2s bands of N, O and F, is left out, so its count can be short. That limit may run through a band here, so the marks and centres of P 3p may depend on it.", "The rest of the states lies in shells that aren't named, such as most elements' outer s, or in no orbital, as between the atoms. At the conduction-band bottom it is so large that the named shells are a poor description. Most metals' empty p shells aren't projected on, so their neighbours' counts and shares take in part of that weight."]}, "run_times": {"this_property": ["Our DFT code, r²SCAN single point with density of states, 2 runs (38 atoms, 45 k-points, 396-point k-mesh for the density of states): 35 to 43 s each on 16 vCPUs (AMD EPYC).", "Of these, the runs added for the analysis of the shells (methods run: r²SCAN) used 9.3 vCPU-minutes.", "Of these, the runs added for the analysis of the band edges (methods run: r²SCAN) used 11 vCPU-minutes.", "A calculation may also rest on runs that weren't added for it."]}}